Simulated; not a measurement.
{"material": "P6₃/mmc Ti(10-10) on P4₂/mnm SnO₂(101)", "family": "metals on semiconductors and insulators", "design": {"substrate": "SnO2", "film": "Ti", "fit": 1}, "method": "One abrupt interface between two stoichiometric slabs in vacuum, at 0 K, with the film strained to the substrate. Indices are on the axes of each space group's standard setting. Each crystal was relaxed beforehand in r²SCAN+rVV10 in VASP. The learned potential PET-MAD ranked its faces and endings, and with D3 chose the arrangement, and but for magnetic metals and some other magnets set the film's thinning and inner displacements and each slab's far face, which DFT holds as they are. r²SCAN+rVV10 in our DFT code (PAW, 480 eV, dipole correction) relaxed up to 6 Å on each side of the interface, and the same atoms of each slab alone, for up to three pairs of endings. The values are those of the pair with the highest work of separation less the cost of its two cuts, which is the potential's less what the bare slabs gain in DFT. Band edges are those of the unstrained bulk crystals in HSE06, plus any spin–orbit shift from r²SCAN in VASP, lined up by the atoms' potentials in each slab's middle, and followed to the interface along any field there.", "check_against_measurements": {"summary": "The barriers were compared with published measurements on 249 pairs, whatever face was measured and with a pair's two barriers related by its measured gap, and were 0.45 eV off for electrons and 0.53 for holes (root mean square), with the largest misses on wide gaps. Their differences between two substrates under one metal beat predicting none, though for electrons only narrowly without the gaps of over 5 eV, but those between two metals on one substrate didn't: they were 0.44 eV off against 0.38, though 70% of those measured at 0.2 eV or more had the right sign. The works were compared with those of 62 pairs, mostly from liquid drops on ceramics or glass and then raised by 28% (the median by which the solid metals' calculated surface energies exceed their liquids' measured surface tensions), and were 0.76 J/m² too high on average, most of all on nitrides, SiC and diamond, and their differences were worse than predicting none (1.04 against 0.54 J/m²). The dipole is unchecked. Where two metals' barriers were calculated to differ by 0.65 eV or more, the measured difference was typically a third of that, so a ranking of metals is the calculation's, and may not hold in real contacts. The 25 electron barriers that were calculated at 0.6 eV or less, with 1.5 eV or more for holes, were 0.5 eV too low on average. About a fifth of the library was added after this comparison: most of its magnets, ordered alloys and semimetals, every crystal of over 24 atoms, and those with Pr, Nd or a noble gas. Eleven electron barriers with those metals, seven of them Cr's, were then 0.77 eV off, or 0.43 without Cr on BN, which was 2.2 eV too low. Three more were stopped unfinished.", "properties": {"electron barrier": {"bar": "missed, with an error in a change of substrate of 0.63 eV, against a bar of 0.40 and 1.31 for predicting no change", "least_change_taken_as_resolved": "0.65 eV"}, "hole barrier": {"bar": "missed, with an error in a change of substrate of 0.80 eV, against a bar of 0.40 and 1.71 for predicting no change", "least_change_taken_as_resolved": "0.8 eV"}}, "failed": {"a barrier's change between two metals on one substrate": "an error of 0.44 eV, against a bar of 0.40 and 0.38 for predicting no change", "work of separation": "an error in a change of 1.04 J/m², against a bar of 0.45 and 0.54 for predicting no change"}}, "known_limit": "Against measurements of liquid metals on crystals with a gap, this method's works of separation did worse than predicting no change. They are those of ideal, clean faces, and can be many times the measured ones, above all on diamond, SiC and nitrides.", "warnings": ["Nothing tests how far the two crystals would react in time, or whether this interface could be grown. Other faces, endings or oxygen contents can give very different values."], "caution": "Some of these results are doubtful; see the notes after them.", "substrate": {"formula": "SnO2", "space_group": "P4_2/mnm", "lattice_lengths_A": [4.752, 4.752, 3.205], "face": "(101)", "cells_in_the_ending": 1, "outer_planes_before_relaxing": "O₂, Sn₂ at 0.8 Å, O₂ at 1.6 Å, O₂ at 2.7 Å", "on_the_relaxed_bare_face": "each element's outermost atom lies at a depth of 0.0 Å for O and 0.9 Å for Sn", "hse06_gap_eV": 2.85, "r2scan_rvv10_gap_without_spin_orbit_coupling_eV": 1.75, "spin_orbit_coupling_included": true, "bare_ionisation_energy_eV": 8.7, "bare_electron_affinity_eV": 5.85}, "film": {"formula": "Ti", "space_group": "P6_3/mmc", "lattice_lengths_A": [2.93, 2.93, 4.638], "face": "(10-10)", "cells_in_the_ending": 1, "outer_planes_before_relaxing": "Ti, Ti at 0.8 Å, Ti at 2.5 Å", "note": "The lattice lengths are the unstrained crystal's, and the bare levels the strained film's.", "bare_work_function_eV": 3.99}, "fit": "2 cells of Ti(10-10) on 1 of SnO₂(101), with [0001] along [010], in 27.2 Å² and 62 atoms; the film is strained by +2.5% and −2.2% in the plane and +0.5% along its normal", "values": {"electron_barrier_eV": -0.3, "hole_barrier_eV": 3.15, "work_of_separation_J_per_m2": 6.44, "shortest_distance_across_A": 1.93, "interface_dipole_eV": -1.56}, "standard_errors": {"electron_barrier_eV": 0.3, "hole_barrier_eV": 0.3, "interface_dipole_eV": 0.3}, "definitions": {"electron_barrier_eV": "The substrate's conduction edge less the Fermi level.", "hole_barrier_eV": "The Fermi level less the substrate's valence edge.", "work_of_separation_J_per_m2": "The energy to part the interface into two relaxed slabs, with the film still strained.", "shortest_distance_across_A": "The shortest distance between an atom of the substrate and one of the film.", "interface_dipole_eV": "How far joining raises the film's levels against the substrate's, from where a common vacuum level puts them.", "standard_errors": "Rough allowances for tied endings, a field in a slab, charge in r²SCAN's bands or a semimetal's gap on the k-mesh. They aren't statistical, and leave out the method's own error."}, "search": ["the learned potential PET-MAD, with D3's dispersion, relaxed 32 placings, and has a work of separation of 6.58 J/m² for this one", "SnO₂ ends, before relaxing and in one cell of its face, in O₂, Sn₂ at 0.8 Å, O₂ at 1.6 Å, O₂ at 2.7 Å", "Ti ends, before relaxing and in one cell of its face, in Ti, Ti at 0.8 Å, Ti at 2.5 Å"], "other_endings": [], "bonding": "shortest distance across 1.93 Å (Ti–O, the film's atom first); contacts within 1.17 times their covalent radii and 0.7 Å of both atoms' shortest: Ti–O 22.0 per nm² at 1.93 Å", "structure": {"cell_A": [[4.752, 0.0, 0.0], [0.0, 5.732, 0.0], [0.0, 0.0, 43.2]], "symbols": "O O Sn Sn O O O O Sn Sn O O O O Sn Sn O O O O Sn Sn O O O O Sn Sn O O O O Sn Sn O O O O Sn Sn O O Ti Ti Ti Ti Ti Ti Ti Ti Ti Ti Ti Ti Ti Ti Ti Ti Ti Ti Ti Ti", "substrate_atoms": 42, "positions_from_the_learned_potential_A": [[1.49, 3.85, 6.54], [0.88, 0.99, 6.54], [0.18, 5.09, 7.41], [2.19, 2.23, 7.41], [3.29, 0.51, 8.11], [3.84, 3.38, 8.11], [1.46, 2.03, 9.29], [0.92, 4.89, 9.29], [4.72, 3.22, 10.02], [2.41, 0.36, 10.02], [3.3, 4.43, 10.84], [3.82, 1.57, 10.84], [1.45, 0.23, 11.86], [0.92, 3.1, 11.86], [0.0, 1.44, 12.68], [2.38, 4.3, 12.68], [3.3, 2.64, 13.49], [3.83, 5.51, 13.49], [1.45, 4.17, 14.52], [0.92, 1.31, 14.52], [0.0, 5.38, 15.33], [2.38, 2.51, 15.33], [3.3, 0.85, 16.15], [3.83, 3.71, 16.15], [1.45, 2.38, 17.18], [0.92, 5.25, 17.18], [0.0, 3.58, 17.99], [2.38, 0.72, 17.99], [3.3, 4.79, 18.8], [3.83, 1.92, 18.8], [1.47, 0.59, 19.87], [0.91, 3.45, 19.87], [4.75, 1.77, 20.62], [2.38, 4.63, 20.62], [3.32, 3.0, 21.46], [3.81, 0.14, 21.46], [1.5, 4.49, 22.56], [0.88, 1.62, 22.56], [4.72, 5.61, 23.28], [2.41, 2.74, 23.28], [1.43, 0.82, 25.5], [0.95, 3.68, 25.5], [1.18, 5.14, 36.66], [3.56, 3.7, 35.83], [1.19, 3.71, 34.29], [3.56, 2.28, 33.41], [1.19, 5.15, 31.76], [3.57, 3.71, 30.87], [1.17, 3.71, 29.27], [3.55, 2.29, 28.21], [1.21, 5.12, 26.78], [3.73, 3.71, 25.72], [1.18, 2.28, 36.66], [3.56, 0.83, 35.83], [1.19, 0.85, 34.29], [3.56, 5.14, 33.41], [1.19, 2.28, 31.76], [3.57, 0.85, 30.87], [1.2, 0.85, 29.27], [3.58, 5.16, 28.21], [1.17, 2.26, 26.78], [3.41, 0.84, 25.72]], "relaxed_positions_A": [[1.49, 3.85, 6.54], [0.88, 0.99, 6.54], [0.18, 5.09, 7.41], [2.19, 2.23, 7.41], [3.29, 0.51, 8.11], [3.84, 3.38, 8.11], [1.46, 2.03, 9.29], [0.92, 4.89, 9.29], [4.72, 3.22, 10.02], [2.41, 0.36, 10.02], [3.3, 4.43, 10.84], [3.82, 1.57, 10.84], [1.45, 0.23, 11.86], [0.92, 3.1, 11.86], [0.0, 1.44, 12.68], [2.38, 4.3, 12.68], [3.3, 2.64, 13.49], [3.83, 5.51, 13.49], [1.45, 4.17, 14.52], [0.92, 1.31, 14.52], [0.0, 5.38, 15.33], [2.38, 2.51, 15.33], [3.3, 0.85, 16.15], [3.83, 3.71, 16.15], [1.45, 2.38, 17.18], [0.92, 5.25, 17.18], [0.0, 3.58, 17.99], [2.38, 0.72, 17.99], [3.3, 4.79, 18.8], [3.83, 1.92, 18.8], [1.45, 0.61, 19.84], [0.92, 3.47, 19.84], [4.75, 1.82, 20.64], [2.37, 4.68, 20.64], [3.32, 3.05, 21.45], [3.81, 0.19, 21.45], [1.47, 4.56, 22.52], [0.91, 1.69, 22.52], [4.72, 5.71, 23.31], [2.41, 2.84, 23.31], [1.45, 0.12, 25.58], [0.92, 2.98, 25.58], [1.18, 4.42, 36.74], [3.56, 2.98, 35.9], [1.18, 3.0, 34.36], [3.56, 1.56, 33.49], [1.19, 4.43, 31.83], [3.56, 2.99, 30.94], [1.18, 3.0, 29.33], [3.56, 1.56, 28.27], [1.19, 4.42, 26.84], [3.76, 2.97, 25.79], [1.18, 1.56, 36.74], [3.56, 0.11, 35.9], [1.18, 0.13, 34.36], [3.56, 4.42, 33.49], [1.19, 1.57, 31.83], [3.56, 0.13, 30.94], [1.2, 0.13, 29.33], [3.57, 4.42, 28.27], [1.18, 1.55, 26.84], [3.37, 0.1, 25.79]], "largest_force_eV_per_A": 0.024}, "notes_on_the_results": {"warnings": ["The Fermi level has reached r²SCAN's own conduction band, whose carriers hold it back, so the barriers are less sure. The edges are read just behind the relaxed atoms.", "A negative barrier's size isn't reliable, since the edges were corrected after the charge had settled, and the k-mesh misses the band's extremum. It means that there is little or no barrier, and that the other is about the gap.", "The joined cell has rearranged, moving an atom of O in SnO₂ by 3.4 Å, and another search could end elsewhere.", "The crystals have begun to react or mix, and the values include that. These atoms have lost at least half of their shortest bonds to their own crystal, and are bonded to the other: 2 O of SnO₂ (from Sn to Ti)."]}, "run_times": ["structure search with the learned potential PET-MAD and D3 (62 atoms): 167 s on 16 vCPUs (Intel Xeon).", "r²SCAN+rVV10 potentials and edges of a bulk crystal in our DFT code (6 atoms): 6 s on 16 vCPUs (Intel Xeon).", "HSE06 band edges of a bulk crystal in our DFT code (6 atoms): 5 s on 16 vCPUs (AMD EPYC).", "r²SCAN+rVV10 relaxation of a slab in our DFT code, 4 runs (20 to 62 atoms): 34 to 479 s each on 16 vCPUs (AMD EPYC).", "r²SCAN+rVV10 single point of a slab in our DFT code, 3 runs (20 to 62 atoms): 13 to 129 s each on 16 vCPUs (AMD EPYC, Intel Xeon)."]}